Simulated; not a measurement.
{"material": "P4₂/mnm MgF₂(110) on P-4m2 CdZnTe₂(100) [zincblende (110)]", "family": "junctions of semiconductors and insulators", "design": {"substrate": "CdZnTe2", "film": "MgF2", "fit": 1}, "method": "One abrupt interface between two stoichiometric slabs in vacuum, at 0 K, with the film strained to the substrate. Indices are on the axes of each space group's standard setting. Each crystal was relaxed beforehand in r²SCAN+rVV10 in VASP. The learned potential PET-MAD ranked its faces and endings, and with D3 chose the arrangement, and but for magnetic metals and some other magnets set the film's thinning and inner displacements and each slab's far face, which DFT holds as they are. r²SCAN+rVV10 in our DFT code (PAW, 480 eV, dipole correction) relaxed up to 6 Å on each side of the interface, and the same atoms of each slab alone, for up to three pairs of endings. The values are those of the pair with the highest work of separation less the cost of its two cuts, which is the potential's less what the bare slabs gain in DFT. Band edges are those of the unstrained bulk crystals in HSE06, plus any spin–orbit shift from r²SCAN in VASP, lined up by the atoms' potentials in each slab's middle, and followed to the interface along any field there.", "check_against_measurements": {"summary": "The valence offsets were compared with published measurements on 103 pairs, whatever face was measured, and the conduction offsets on 40, many of them derived from measured gaps. They were 0.91 and 0.93 eV off (root mean square). Half of the valence offsets were within 0.38 eV, but 19 missed by over 1 eV, and the worst by 3.9 eV. Sorted afterwards, those with a face that is said to be made neutral by a partly filled plane, or with a warning of a field, did no better than predicting no change, and those with a gap of over 6 eV were about 1.2 eV off. The work and the dipole are unchecked. About a fifth of the library was added after this comparison: most of its magnets, ordered alloys and semimetals, every crystal of over 24 atoms, and those with Pr, Nd or a noble gas.", "properties": {"valence offset": {"bar": "missed, with a mean error in a change of 0.92 eV, against a bar of 0.35 and 1.76 for predicting no change", "least_change_taken_as_resolved": "0.95 eV"}, "conduction offset": {"bar": "missed, with a mean error in a change of 0.70 eV, against a bar of 0.35 and 1.42 for predicting no change", "least_change_taken_as_resolved": "0.95 eV"}}}, "warnings": ["Under this face, CdZnTe₂'s ordered cell has planes with unlike shares of Cd and Zn, where a random alloy's are alike. So its bare levels and the values belong to this ordering and ending, and needn't be the alloy's.", "CdZnTe₂ is a small ordered cell, which stands for a crystal whose mixed atoms are usually disordered. Its gap and band edges may differ from a random one's by a few tenths of an eV.", "Nothing tests how far the two crystals would react in time, or whether this interface could be grown. Other faces, endings or oxygen contents can give very different values."], "substrate": {"formula": "CdZnTe2", "space_group": "P-4m2", "lattice_lengths_A": [4.431, 4.431, 6.381], "face": "(100)", "cells_in_the_ending": 1, "outer_planes_before_relaxing": "CdTe, ZnTe at 2.2 Å", "on_the_relaxed_bare_face": "each element's outermost atom lies at a depth of 0.0 Å for Te, 0.7 Å for Cd and 2.3 Å for Zn", "hse06_gap_eV": 1.53, "r2scan_rvv10_gap_without_spin_orbit_coupling_eV": 1.36, "spin_orbit_coupling_included": true, "bare_ionisation_energy_eV": 5.32, "bare_electron_affinity_eV": 3.79}, "film": {"formula": "MgF2", "space_group": "P4_2/mnm", "lattice_lengths_A": [4.586, 4.586, 3.027], "face": "(110)", "cells_in_the_ending": 1, "outer_planes_before_relaxing": "F, Mg₂F₂ at 1.3 Å, F at 2.6 Å", "on_the_relaxed_bare_face": "each element's outermost atom lies at a depth of 0.0 Å for F and 1.2 Å for Mg", "note": "The lattice lengths are the unstrained crystal's, and the bare levels the strained film's.", "hse06_gap_eV": 9.63, "r2scan_rvv10_gap_without_spin_orbit_coupling_eV": 8.14, "spin_orbit_coupling_included": false, "bare_ionisation_energy_eV": 11.6, "bare_electron_affinity_eV": 1.97}, "fit": "3 cells of MgF₂(110) on 2 of CdZnTe₂(100), with [1-10] along [001], in 56.5 Å² and 148 atoms; the film is strained by −1.6% and −2.4% in the plane and +1.0% along its normal", "values": {"valence_offset_eV": -5.91, "conduction_offset_eV": 2.19, "work_of_separation_J_per_m2": 0.6, "shortest_distance_across_A": 2.38, "interface_dipole_eV": 0.37, "alignment": "straddling (type I), with the lower conduction edge in CdZnTe₂ and the higher valence edge in CdZnTe₂"}, "standard_errors": {}, "definitions": {"valence_offset_eV": "The film's valence edge less the substrate's.", "conduction_offset_eV": "The film's conduction edge less the substrate's.", "work_of_separation_J_per_m2": "The energy to part the interface into two relaxed slabs, with the film still strained.", "shortest_distance_across_A": "The shortest distance between an atom of the substrate and one of the film.", "interface_dipole_eV": "How far joining raises the film's levels against the substrate's, from where a common vacuum level puts them."}, "search": ["the learned potential PET-MAD, with D3's dispersion, relaxed 32 placings of 2 pairs of endings, and has a work of separation of 0.61 J/m² for this one", "CdZnTe₂ ends, before relaxing and in one cell of its face, in CdTe, ZnTe at 2.2 Å", "MgF₂ ends, before relaxing and in one cell of its face, in F, Mg₂F₂ at 1.3 Å, F at 2.6 Å", "CdZnTe₂'s indices are on its ordered cell's axes, and its (100) is the (110) face of its parent zincblende"], "other_endings": ["in the same DFT with CdZnTe₂ ending in ZnTe, CdTe at 2.2 Å, which ranks 0.06 J/m² behind: valence offset −5.86 eV, conduction offset +2.24 eV, dipole +0.32 eV and work of separation 0.53 J/m², with a bare ionisation energy of 5.42 eV for CdZnTe₂ and F–Zn nearest across (its joined cell's furthest atom, of Zn, moved 0.27 Å)"], "bonding": "shortest distance across 2.38 Å (F–Cd, the film's atom first); contacts within 1.17 times their covalent radii and 0.7 Å of both atoms' shortest: Mg–Te 1.8 per nm² at 3.01 Å", "structure": {"cell_A": [[0.0, 6.381, 0.0], [-8.861, 0.0, 0.0], [0.0, 0.0, 56.0]], "symbols": "Zn Te Cd Te Zn Te Cd Te Zn Te Cd Te Zn Te Cd Te Zn Te Cd Te Zn Te Cd Te Zn Te Cd Te Zn Te Cd Te Zn Te Cd Te Zn Te Cd Te F Mg Mg F F F F Mg Mg F F F F Mg Mg F F F F Mg Mg F F F F Mg Mg F F F F Mg Mg F F F F Mg Mg F F F F Mg Mg F F F F Mg Mg F F F F Mg Mg F F F F Mg Mg F F F F Mg Mg F F F F Mg Mg F F F F Mg Mg F F F F Mg Mg F F F F Mg Mg F F F F Mg Mg F F F F Mg Mg F F F", "substrate_atoms": 40, "positions_from_the_learned_potential_A": [[-2.22, 2.78, 8.3], [-4.43, 1.64, 7.52], [-4.43, 0.09, 9.86], [-2.22, 4.72, 10.03], [-2.22, 3.19, 12.18], [-4.43, 1.73, 12.18], [-4.43, 0.0, 14.4], [-2.22, 4.65, 14.4], [-2.22, 3.19, 16.61], [-4.43, 1.73, 16.61], [-4.43, 0.0, 18.83], [-2.22, 4.65, 18.83], [-2.22, 3.19, 21.05], [-4.43, 1.73, 21.05], [-4.41, 6.37, 23.26], [-2.21, 4.63, 23.26], [-2.22, 3.2, 25.52], [-4.43, 1.75, 25.44], [-4.49, 6.23, 27.44], [-2.21, 4.65, 27.68], [-6.65, 2.78, 8.3], [-0.0, 1.64, 7.52], [-8.86, 0.09, 9.86], [-6.65, 4.72, 10.03], [-6.65, 3.19, 12.18], [0.0, 1.73, 12.18], [0.0, 0.0, 14.4], [-6.65, 4.65, 14.4], [-6.65, 3.19, 16.61], [0.0, 1.73, 16.61], [0.0, 0.0, 18.83], [-6.65, 4.65, 18.83], [-6.65, 3.19, 21.05], [0.0, 1.73, 21.05], [-0.01, 6.37, 23.26], [-6.64, 4.66, 23.23], [-6.65, 3.2, 25.44], [-8.86, 1.76, 25.44], [-8.79, 6.23, 27.44], [-6.64, 4.48, 27.71], [-8.11, 4.25, 48.48], [-8.11, 1.05, 47.03], [-0.73, 4.24, 47.31], [-0.73, 6.21, 47.25], [-0.73, 2.27, 47.27], [-8.11, 4.24, 45.88], [-8.11, 1.06, 45.12], [-8.11, 4.24, 43.9], [-0.73, 1.05, 43.81], [-0.73, 2.97, 43.85], [-0.73, 5.51, 43.86], [-8.11, 1.05, 42.54], [-8.11, 4.24, 41.87], [-8.11, 1.05, 40.57], [-0.73, 4.24, 40.57], [-0.73, 6.17, 40.57], [-0.73, 2.32, 40.57], [-8.11, 4.24, 39.27], [-8.11, 1.05, 38.6], [-8.11, 4.24, 37.29], [-0.73, 1.05, 37.29], [-0.73, 2.98, 37.29], [-0.73, 5.51, 37.29], [-8.11, 1.05, 35.99], [-8.11, 4.24, 35.32], [-8.11, 1.05, 34.0], [-0.74, 4.24, 34.03], [-0.73, 6.16, 33.99], [-0.73, 2.32, 34.0], [-8.11, 4.22, 32.74], [-8.12, 1.08, 32.0], [-8.1, 4.24, 30.83], [-0.74, 1.07, 30.68], [-0.69, 3.01, 30.61], [-0.69, 5.49, 30.68], [-8.13, 1.0, 29.38], [-2.2, 4.25, 48.48], [-2.2, 1.05, 47.03], [-3.68, 4.24, 47.31], [-3.68, 6.21, 47.25], [-3.68, 2.27, 47.27], [-2.2, 4.24, 45.88], [-2.2, 1.06, 45.12], [-2.2, 4.24, 43.9], [-3.68, 1.05, 43.81], [-3.68, 2.97, 43.85], [-3.68, 5.51, 43.86], [-2.2, 1.05, 42.54], [-2.2, 4.24, 41.87], [-2.2, 1.05, 40.57], [-3.68, 4.24, 40.57], [-3.68, 6.17, 40.57], [-3.68, 2.32, 40.57], [-2.2, 4.24, 39.27], [-2.2, 1.05, 38.6], [-2.2, 4.24, 37.29], [-3.68, 1.05, 37.29], [-3.68, 2.98, 37.29], [-3.68, 5.51, 37.29], [-2.2, 1.05, 35.99], [-2.2, 4.24, 35.32], [-2.21, 1.05, 34.01], [-3.67, 4.24, 34.03], [-3.68, 6.16, 33.99], [-3.68, 2.32, 34.01], [-2.2, 4.22, 32.67], [-2.21, 1.08, 32.03], [-2.2, 4.25, 30.68], [-3.67, 1.07, 30.68], [-3.71, 3.01, 30.62], [-3.71, 5.49, 30.69], [-2.2, 1.05, 29.44], [-5.16, 4.25, 48.48], [-5.16, 1.05, 47.03], [-6.63, 4.24, 47.31], [-6.63, 6.21, 47.25], [-6.63, 2.27, 47.27], [-5.16, 4.24, 45.88], [-5.16, 1.06, 45.12], [-5.16, 4.24, 43.9], [-6.63, 1.05, 43.81], [-6.63, 2.97, 43.85], [-6.63, 5.51, 43.86], [-5.16, 1.05, 42.54], [-5.16, 4.24, 41.87], [-5.16, 1.05, 40.57], [-6.63, 4.24, 40.57], [-6.63, 6.17, 40.57], [-6.63, 2.32, 40.57], [-5.16, 4.24, 39.27], [-5.16, 1.05, 38.6], [-5.16, 4.24, 37.29], [-6.63, 1.05, 37.29], [-6.63, 2.98, 37.29], [-6.63, 5.51, 37.29], [-5.16, 1.05, 35.99], [-5.16, 4.24, 35.32], [-5.16, 1.05, 34.0], [-6.63, 4.24, 34.06], [-6.64, 6.16, 33.98], [-6.64, 2.32, 34.0], [-5.16, 4.23, 32.74], [-5.15, 1.07, 32.0], [-5.17, 4.24, 30.83], [-6.64, 1.05, 30.65], [-6.63, 2.98, 30.72], [-6.63, 5.5, 30.78], [-5.14, 1.0, 29.38]], "relaxed_positions_A": [[-2.22, 2.78, 8.3], [-4.43, 1.64, 7.52], [-4.43, 0.09, 9.86], [-2.22, 4.72, 10.03], [-2.22, 3.19, 12.18], [-4.43, 1.73, 12.18], [-4.43, 0.0, 14.4], [-2.22, 4.65, 14.4], [-2.22, 3.19, 16.61], [-4.43, 1.73, 16.61], [-4.43, 0.0, 18.83], [-2.22, 4.65, 18.83], [-2.22, 3.19, 21.05], [-4.43, 1.73, 21.05], [-4.42, 6.38, 23.25], [-2.21, 4.64, 23.27], [-2.21, 3.19, 25.5], [-4.43, 1.75, 25.46], [-4.47, 6.21, 27.43], [-2.21, 4.6, 27.7], [-6.65, 2.78, 8.3], [-0.0, 1.64, 7.52], [-8.86, 0.09, 9.86], [-6.65, 4.72, 10.03], [-6.65, 3.19, 12.18], [0.0, 1.73, 12.18], [0.0, 0.0, 14.4], [-6.65, 4.65, 14.4], [-6.65, 3.19, 16.61], [0.0, 1.73, 16.61], [0.0, 0.0, 18.83], [-6.65, 4.65, 18.83], [-6.65, 3.19, 21.05], [0.0, 1.73, 21.05], [-0.01, 6.38, 23.25], [-6.64, 4.67, 23.25], [-6.64, 3.2, 25.46], [-8.85, 1.75, 25.46], [-8.81, 6.21, 27.44], [-6.64, 4.48, 27.74], [-8.11, 4.26, 48.49], [-8.11, 1.06, 47.04], [-0.73, 4.24, 47.32], [-0.73, 6.22, 47.25], [-0.73, 2.27, 47.28], [-8.11, 4.24, 45.89], [-8.11, 1.06, 45.13], [-8.11, 4.24, 43.91], [-0.73, 1.06, 43.82], [-0.73, 2.98, 43.86], [-0.73, 5.52, 43.87], [-8.11, 1.05, 42.55], [-8.11, 4.24, 41.88], [-8.11, 1.05, 40.58], [-0.73, 4.24, 40.58], [-0.73, 6.17, 40.58], [-0.73, 2.32, 40.58], [-8.11, 4.25, 39.28], [-8.11, 1.05, 38.6], [-8.11, 4.24, 37.3], [-0.73, 1.05, 37.3], [-0.73, 2.98, 37.3], [-0.73, 5.51, 37.3], [-8.11, 1.05, 36.0], [-8.11, 4.24, 35.33], [-8.11, 1.05, 33.99], [-0.74, 4.24, 34.03], [-0.73, 6.16, 34.01], [-0.73, 2.32, 34.03], [-8.11, 4.23, 32.74], [-8.12, 1.08, 32.01], [-8.1, 4.25, 30.81], [-0.74, 1.08, 30.67], [-0.7, 3.02, 30.64], [-0.7, 5.5, 30.71], [-8.14, 1.0, 29.39], [-2.2, 4.26, 48.49], [-2.2, 1.06, 47.04], [-3.68, 4.24, 47.32], [-3.68, 6.22, 47.25], [-3.68, 2.27, 47.28], [-2.2, 4.24, 45.89], [-2.2, 1.06, 45.13], [-2.2, 4.24, 43.91], [-3.68, 1.06, 43.82], [-3.68, 2.98, 43.86], [-3.68, 5.52, 43.87], [-2.2, 1.05, 42.55], [-2.2, 4.24, 41.88], [-2.2, 1.05, 40.58], [-3.68, 4.24, 40.58], [-3.68, 6.17, 40.58], [-3.68, 2.32, 40.58], [-2.2, 4.25, 39.28], [-2.2, 1.05, 38.6], [-2.2, 4.24, 37.3], [-3.68, 1.05, 37.3], [-3.68, 2.98, 37.3], [-3.68, 5.51, 37.3], [-2.2, 1.05, 36.0], [-2.2, 4.24, 35.33], [-2.2, 1.05, 34.01], [-3.67, 4.24, 34.03], [-3.68, 6.16, 34.01], [-3.68, 2.32, 34.03], [-2.2, 4.23, 32.69], [-2.2, 1.08, 32.03], [-2.2, 4.25, 30.69], [-3.67, 1.08, 30.67], [-3.71, 3.02, 30.64], [-3.71, 5.5, 30.71], [-2.2, 1.07, 29.44], [-5.16, 4.26, 48.49], [-5.16, 1.06, 47.04], [-6.63, 4.24, 47.32], [-6.63, 6.22, 47.25], [-6.63, 2.27, 47.28], [-5.16, 4.24, 45.89], [-5.16, 1.06, 45.13], [-5.16, 4.24, 43.91], [-6.63, 1.06, 43.82], [-6.64, 2.98, 43.86], [-6.64, 5.52, 43.87], [-5.16, 1.05, 42.55], [-5.16, 4.24, 41.88], [-5.16, 1.05, 40.58], [-6.63, 4.24, 40.58], [-6.63, 6.17, 40.58], [-6.63, 2.32, 40.58], [-5.16, 4.25, 39.28], [-5.16, 1.05, 38.6], [-5.16, 4.24, 37.3], [-6.63, 1.05, 37.3], [-6.63, 2.98, 37.3], [-6.63, 5.51, 37.3], [-5.16, 1.05, 36.0], [-5.16, 4.24, 35.33], [-5.16, 1.05, 33.99], [-6.63, 4.24, 34.05], [-6.63, 6.17, 34.0], [-6.63, 2.32, 34.02], [-5.15, 4.23, 32.74], [-5.15, 1.09, 32.01], [-5.17, 4.25, 30.81], [-6.63, 1.06, 30.64], [-6.63, 2.99, 30.74], [-6.63, 5.51, 30.83], [-5.13, 1.0, 29.39]], "largest_force_eV_per_A": 0.008}, "run_times": ["structure search with the learned potential PET-MAD and D3 (148 atoms): 233 s on 16 vCPUs (Intel Xeon).", "r²SCAN+rVV10 potentials and edges of a bulk crystal in our DFT code, 2 runs (4 to 6 atoms): 3 to 5 s each on 16 vCPUs (AMD EPYC).", "HSE06 band edges of a bulk crystal in our DFT code, 2 runs (4 to 6 atoms): 5 to 8 s each on 16 vCPUs (AMD EPYC, Intel Xeon).", "r²SCAN+rVV10 relaxation of a slab in our DFT code, 5 runs (40 to 148 atoms): 36 to 727 s each on 16 vCPUs (AMD EPYC).", "r²SCAN+rVV10 single point of a slab in our DFT code, 5 runs (40 to 148 atoms): 46 to 267 s each on 16 vCPUs (AMD EPYC)."]}